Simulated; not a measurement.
{"formula": "SrTiH5", "space_group": "Pnma", "property": "band gap", "method": {"name": "HSE06, without phonons or spin–orbit coupling", "program": "dft", "known_error": "In our tests on 44 magnetic insulators of 3d metals, HSE06 missed the measured gap, mostly an edge of absorption, by 0.7 eV on average, and was usually too wide."}, "notes": ["Whether the gap is direct is judged in the zone of the magnetic cell, which is twice as large as the crystal's primitive cell and folds its bands.", "HSE06 can hold up moments and open a false gap in a compound that is really a metal, as many with one d electron or a mixed valence are.", "The remaining notes are on the crystal's structure and ground state.", "A non-collinear magnetic order, of which none was calculated, may be lower.", "r²SCAN can choose the wrong magnetic order, or give one to a crystal that really has none."], "structure": {"cell": {"a": 4.692, "b": 5.191, "c": 12.241}, "sites": [["Sr", "4c", 0.2378, 0.25, 0.0989], ["Ti", "4c", 0.2377, 0.25, 0.8025], ["H", "4c", 0.3403, 0.25, 0.651], ["H", "8d", 0.0059, 0.5023, 0.7406], ["H", "8d", 0.249, 0.0171, 0.9198]], "relaxed_in": "r²SCAN", "starting_structure": "a guess, made by putting other elements into another crystal's structure, and relaxing or resizing it with learned potentials"}, "values": {"band_gap_eV": 1.84, "gap_type": "indirect, but nearly direct", "least_direct_gap_eV": 1.87, "sizes_of_the_largest_moments_within_atomic_spheres_μB": {"Ti": 0.48}}, "ground_state": {"method": "r²SCAN", "program": "dft", "energy_above_hull_meV_per_atom": 0, "band_gap_eV": 0.67, "magnetic_order": "antiferromagnetic"}, "run_times": {"this_property": ["HSE06 single point with band energies (56 atoms, 16 k-points, bands at 8 k-points, spin-polarised): 1.9 min on 32 vCPUs (Intel Xeon)."]}}